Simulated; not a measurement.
{"material": "Pmn2₁ AgCu₂PS₄(110) on P3₁21 BaZnO₂(0001)", "family": "junctions of semiconductors and insulators", "design": {"substrate": "BaZnO2", "film": "AgCu2PS4", "fit": 1}, "method": "One abrupt interface between two stoichiometric slabs in vacuum, at 0 K, with the film strained to the substrate. Indices are on the axes of each space group's standard setting. Each crystal was relaxed beforehand in r²SCAN+rVV10 in VASP. The learned potential PET-MAD ranked its faces and endings, and with D3 chose the arrangement, and but for magnetic metals and some other magnets set the film's thinning and inner displacements and each slab's far face, which DFT holds as they are. r²SCAN+rVV10 in our DFT code (PAW, 480 eV, dipole correction) relaxed up to 6 Å on each side of the interface, and the same atoms of each slab alone, for up to three pairs of endings. The values are those of the pair with the highest work of separation less the cost of its two cuts, which is the potential's less what the bare slabs gain in DFT. Band edges are those of the unstrained bulk crystals in HSE06, plus any spin–orbit shift from r²SCAN in VASP, lined up by the atoms' potentials in each slab's middle, and followed to the interface along any field there.", "check_against_measurements": {"summary": "The valence offsets were compared with published measurements on 103 pairs, whatever face was measured, and the conduction offsets on 40, many of them derived from measured gaps. They were 0.91 and 0.93 eV off (root mean square). Half of the valence offsets were within 0.38 eV, but 19 missed by over 1 eV, and the worst by 3.9 eV. Sorted afterwards, those with a face that is said to be made neutral by a partly filled plane, or with a warning of a field, did no better than predicting no change, and those with a gap of over 6 eV were about 1.2 eV off. The work and the dipole are unchecked. About a fifth of the library was added after this comparison: most of its magnets, ordered alloys and semimetals, every crystal of over 24 atoms, and those with Pr, Nd or a noble gas.", "properties": {"valence offset": {"bar": "missed, with a mean error in a change of 0.92 eV, against a bar of 0.35 and 1.76 for predicting no change", "least_change_taken_as_resolved": "0.95 eV"}, "conduction offset": {"bar": "missed, with a mean error in a change of 0.70 eV, against a bar of 0.35 and 1.42 for predicting no change", "least_change_taken_as_resolved": "0.95 eV"}}}, "warnings": ["Nothing tests how far the two crystals would react in time, or whether this interface could be grown. Other faces, endings or oxygen contents can give very different values."], "caution": "Some of these results are doubtful; see the notes after them.", "substrate": {"formula": "BaZnO2", "space_group": "P3_121", "lattice_lengths_A": [5.863, 5.863, 6.701], "face": "(0001)", "cells_in_the_ending": 2, "outer_planes_before_relaxing": "BaO₂, Zn₂ at 1.1 Å, Ba₂O₂ at 2.1 Å, O₂ at 2.5 Å", "on_the_relaxed_bare_face": "each element's outermost atom lies at a depth of 0.0 Å for Ba, 0.3 Å for O and 1.2 Å for Zn", "hse06_gap_eV": 3.98, "r2scan_rvv10_gap_without_spin_orbit_coupling_eV": 2.82, "spin_orbit_coupling_included": true, "bare_ionisation_energy_eV": 5.34, "bare_electron_affinity_eV": 1.36}, "film": {"formula": "AgCu2PS4", "space_group": "Pmn2_1", "lattice_lengths_A": [7.581, 6.244, 6.148], "face": "(110)", "cells_in_the_ending": 1, "outer_planes_before_relaxing": "AgS, CuS at 0.4 Å, CuS at 1.2 Å, PS at 1.7 Å", "on_the_relaxed_bare_face": "each element's outermost atom lies at a depth of 0.0 Å for S, 0.6 Å for Ag, 1.0 Å for Cu and 1.6 Å for P", "note": "The lattice lengths are the unstrained crystal's, and the bare levels the strained film's.", "hse06_gap_eV": 2.49, "r2scan_rvv10_gap_without_spin_orbit_coupling_eV": 1.58, "spin_orbit_coupling_included": true, "bare_ionisation_energy_eV": 5.74, "bare_electron_affinity_eV": 3.25}, "fit": "1 cell of AgCu₂PS₄(110) on 2 of BaZnO₂(0001), with [001] along [11-20], in 59.5 Å² and 136 atoms; the film is strained by +3.4% and −4.6% in the plane and +0.3% along its normal", "values": {"valence_offset_eV": 1.71, "conduction_offset_eV": 0.23, "work_of_separation_J_per_m2": 0.91, "shortest_distance_across_A": 1.92, "interface_dipole_eV": 2.12, "alignment": "staggered (type II), with the lower conduction edge in BaZnO₂ and the higher valence edge in AgCu₂PS₄"}, "standard_errors": {}, "definitions": {"valence_offset_eV": "The film's valence edge less the substrate's.", "conduction_offset_eV": "The film's conduction edge less the substrate's.", "work_of_separation_J_per_m2": "The energy to part the interface into two relaxed slabs, with the film still strained.", "shortest_distance_across_A": "The shortest distance between an atom of the substrate and one of the film.", "interface_dipole_eV": "How far joining raises the film's levels against the substrate's, from where a common vacuum level puts them."}, "search": ["the learned potential PET-MAD, with D3's dispersion, relaxed 96 placings of 3 pairs of endings, and has a work of separation of 0.99 J/m² for this one", "BaZnO₂(0001) is made neutral by a partly filled outer plane, and ends, before relaxing and in 2 cells of its face, in BaO₂, Zn₂ at 1.1 Å, Ba₂O₂ at 2.1 Å, O₂ at 2.5 Å", "AgCu₂PS₄ ends, before relaxing and in one cell of its face, in AgS, CuS at 0.4 Å, CuS at 1.2 Å, PS at 1.7 Å"], "other_endings": ["in the same DFT with BaZnO₂ ending in O, Zn₂ at 0.8 Å, Ba₂O₂ at 1.8 Å, O₂ at 2.2 Å, which ranks 0.16 J/m² behind: valence offset +1.20 eV, conduction offset −0.29 eV, dipole +1.16 eV and work of separation 0.83 J/m², with a bare ionisation energy of 5.79 eV for BaZnO₂ and Cu–O nearest across (its joined cell's furthest atom, of Ag, moved 1.88 Å; less sure, for a rearranged joined cell and a rearranged bare slab)", "in the same DFT with BaZnO₂ ending in Ba₂O, O₂ at 0.6 Å, Zn₂ at 1.4 Å, Ba₂O₂ at 2.4 Å, which ranks 0.21 J/m² behind: valence offset +0.74 eV, conduction offset −0.75 eV, dipole +2.13 eV and work of separation 0.78 J/m², with a bare ionisation energy of 4.35 eV for BaZnO₂ and Cu–O nearest across (its joined cell's furthest atom, of O, moved 1.32 Å; less sure, for a rearranged joined cell)"], "bonding": "shortest distance across 1.92 Å (Cu–O, the film's atom first); contacts within 1.17 times their covalent radii and 0.7 Å of both atoms' shortest: Cu–O 3.4 per nm² at 1.92–2.04 Å, Ag–O 1.7 per nm² at 2.40 Å, Cu–Zn 1.7 per nm² at 2.59 Å, S–Ba 8.4 per nm² at 3.14–3.59 Å, Cu–Ba 1.7 per nm² at 3.55 Å", "structure": {"cell_A": [[5.863, 0.0, 0.0], [0.0, 10.155, 0.0], [0.0, 0.0, 53.76]], "symbols": "Ba O O Zn Zn O O Ba Ba O O Zn Zn O O Ba Ba O O Zn Zn O O Ba Ba O O Zn Zn O O Ba Ba O O Zn Zn O O Ba Ba O O Zn Zn O O Ba Ba O O Zn Zn O O Ba Ba O O Zn Zn O O Ba Ba O O Zn Zn O O Ba Ag S Cu S Cu S P S S P S Cu S Cu S Ag Ag S Cu S Cu S P S S P S Cu S Cu S Ag Ag S Cu S Cu S P S S P S Cu S Cu S Ag Ag S Cu S Cu S P S S P S Cu S Cu S Ag", "substrate_atoms": 72, "positions_from_the_learned_potential_A": [[2.25, 0.13, 7.32], [3.33, 2.41, 7.58], [0.81, 8.4, 7.91], [5.08, 8.2, 8.72], [2.04, 3.2, 8.52], [3.73, 9.44, 9.19], [0.96, 4.34, 9.41], [4.88, 1.85, 9.53], [2.03, 6.8, 9.51], [1.53, 1.4, 9.68], [4.65, 6.72, 9.91], [2.41, 10.13, 10.59], [5.41, 5.12, 10.61], [1.65, 8.64, 11.52], [4.56, 3.62, 11.49], [4.87, 8.48, 11.86], [1.92, 3.3, 11.78], [3.71, 0.71, 11.97], [0.86, 5.69, 12.07], [4.65, 2.1, 12.88], [1.72, 7.18, 12.88], [3.44, 7.22, 13.72], [0.51, 2.15, 13.72], [2.03, 0.0, 13.99], [4.96, 5.08, 13.99], [3.44, 2.93, 14.27], [0.51, 8.01, 14.27], [4.65, 8.05, 15.11], [1.72, 2.97, 15.11], [3.75, 9.52, 15.95], [0.82, 4.44, 15.95], [4.85, 1.76, 16.23], [1.92, 6.83, 16.23], [1.6, 1.51, 16.51], [4.54, 6.59, 16.51], [2.43, 0.0, 17.35], [5.36, 5.08, 17.35], [1.6, 8.64, 18.18], [4.54, 3.56, 18.18], [4.85, 8.4, 18.46], [1.92, 3.32, 18.46], [3.75, 0.63, 18.74], [0.82, 5.71, 18.74], [4.65, 2.1, 19.58], [1.72, 7.18, 19.58], [3.44, 7.22, 20.42], [0.51, 2.15, 20.42], [2.03, 0.0, 20.7], [4.96, 5.08, 20.7], [3.44, 2.93, 20.97], [0.51, 8.01, 20.97], [4.66, 8.04, 21.84], [1.73, 2.94, 21.83], [3.77, 9.49, 22.71], [0.83, 4.39, 22.68], [4.87, 1.7, 22.84], [1.94, 6.77, 22.84], [1.63, 1.45, 23.2], [4.55, 6.55, 23.18], [2.43, 10.12, 24.13], [5.34, 5.05, 24.06], [1.64, 8.52, 24.8], [4.51, 3.49, 24.8], [4.91, 8.38, 25.22], [1.98, 3.33, 25.13], [3.72, 0.61, 25.54], [0.73, 5.77, 25.47], [4.89, 1.94, 26.04], [1.97, 7.07, 26.02], [3.6, 6.8, 26.86], [0.46, 2.62, 26.93], [5.23, 4.94, 27.53], [5.55, 9.52, 45.83], [3.27, 0.06, 46.44], [2.92, 8.26, 45.44], [0.89, 7.39, 45.98], [5.55, 3.35, 44.49], [3.54, 3.19, 45.36], [2.85, 1.32, 44.88], [0.78, 1.42, 44.78], [3.93, 6.61, 44.38], [0.11, 6.81, 44.18], [0.89, 4.97, 43.69], [3.17, 4.6, 43.62], [3.59, 0.62, 43.06], [5.83, 0.17, 43.05], [0.53, 8.17, 42.64], [3.05, 8.3, 42.62], [0.02, 3.78, 41.56], [3.41, 3.93, 41.48], [2.88, 1.74, 41.19], [0.66, 1.38, 41.19], [5.82, 7.37, 40.61], [3.6, 7.21, 40.31], [2.9, 5.29, 39.98], [0.86, 5.44, 39.84], [3.79, 0.53, 39.51], [5.83, 0.69, 39.37], [0.67, 8.92, 39.05], [2.9, 8.76, 38.75], [3.6, 4.61, 38.16], [5.82, 4.23, 38.16], [0.48, 2.04, 37.86], [2.96, 2.17, 37.75], [0.03, 7.93, 36.77], [3.41, 8.04, 36.65], [2.88, 5.85, 36.35], [0.66, 5.48, 36.36], [5.82, 1.32, 35.77], [3.6, 1.16, 35.47], [2.9, 9.39, 35.14], [0.86, 9.55, 35.01], [3.79, 4.64, 34.68], [5.83, 4.79, 34.54], [0.67, 2.87, 34.22], [2.9, 2.71, 33.92], [3.6, 8.71, 33.33], [5.83, 8.3, 33.34], [0.54, 6.12, 33.04], [3.08, 6.24, 32.77], [5.86, 1.77, 31.93], [3.38, 1.98, 31.87], [2.89, 9.95, 31.53], [0.67, 9.54, 31.52], [5.81, 5.37, 31.01], [3.61, 5.18, 30.48], [2.9, 3.25, 30.29], [0.84, 3.43, 30.19], [3.78, 8.73, 29.85], [5.82, 8.82, 29.72], [0.78, 6.94, 29.48], [2.75, 7.22, 28.52], [3.57, 2.4, 28.56], [0.0, 1.93, 28.75], [0.44, 9.96, 28.1], [2.93, 10.09, 27.7]], "relaxed_positions_A": [[2.25, 0.13, 7.32], [3.33, 2.41, 7.58], [0.81, 8.4, 7.91], [5.08, 8.2, 8.72], [2.04, 3.2, 8.52], [3.73, 9.44, 9.19], [0.96, 4.34, 9.41], [4.88, 1.85, 9.53], [2.03, 6.8, 9.51], [1.53, 1.4, 9.68], [4.65, 6.72, 9.91], [2.41, 10.13, 10.59], [5.41, 5.12, 10.61], [1.65, 8.64, 11.52], [4.56, 3.62, 11.49], [4.87, 8.48, 11.86], [1.92, 3.3, 11.78], [3.71, 0.71, 11.97], [0.86, 5.69, 12.07], [4.65, 2.1, 12.88], [1.72, 7.18, 12.88], [3.44, 7.22, 13.72], [0.51, 2.15, 13.72], [2.03, 0.0, 13.99], [4.96, 5.08, 13.99], [3.44, 2.93, 14.27], [0.51, 8.01, 14.27], [4.65, 8.05, 15.11], [1.72, 2.97, 15.11], [3.75, 9.52, 15.95], [0.82, 4.44, 15.95], [4.85, 1.76, 16.23], [1.92, 6.83, 16.23], [1.6, 1.51, 16.51], [4.54, 6.59, 16.51], [2.43, 0.0, 17.35], [5.36, 5.08, 17.35], [1.6, 8.64, 18.18], [4.54, 3.56, 18.18], [4.85, 8.4, 18.46], [1.92, 3.32, 18.46], [3.75, 0.63, 18.74], [0.82, 5.71, 18.74], [4.65, 2.1, 19.58], [1.72, 7.18, 19.58], [3.44, 7.22, 20.42], [0.51, 2.15, 20.42], [2.03, 0.0, 20.7], [4.96, 5.08, 20.7], [3.44, 2.93, 20.97], [0.51, 8.01, 20.97], [4.66, 8.05, 21.84], [1.73, 2.95, 21.83], [3.76, 9.5, 22.69], [0.82, 4.41, 22.66], [4.87, 1.71, 22.84], [1.93, 6.78, 22.84], [1.63, 1.46, 23.2], [4.55, 6.56, 23.18], [2.43, 10.13, 24.14], [5.34, 5.06, 24.06], [1.64, 8.52, 24.8], [4.53, 3.49, 24.79], [4.91, 8.37, 25.23], [1.98, 3.34, 25.11], [3.73, 0.6, 25.54], [0.74, 5.77, 25.46], [4.9, 1.94, 26.04], [1.97, 7.08, 26.04], [3.61, 6.77, 26.85], [0.48, 2.63, 26.91], [5.24, 4.93, 27.52], [5.54, 9.5, 45.85], [3.26, 0.04, 46.46], [2.91, 8.24, 45.46], [0.88, 7.37, 45.99], [5.54, 3.33, 44.51], [3.53, 3.17, 45.37], [2.83, 1.3, 44.89], [0.77, 1.4, 44.79], [3.92, 6.59, 44.4], [0.1, 6.79, 44.19], [0.88, 4.95, 43.71], [3.16, 4.58, 43.64], [3.57, 0.6, 43.07], [5.82, 0.16, 43.06], [0.52, 8.15, 42.65], [3.03, 8.28, 42.63], [0.0, 3.76, 41.58], [3.4, 3.92, 41.49], [2.87, 1.72, 41.2], [0.65, 1.36, 41.2], [5.81, 7.35, 40.62], [3.59, 7.19, 40.32], [2.89, 5.27, 39.99], [0.85, 5.43, 39.85], [3.78, 0.52, 39.52], [5.82, 0.67, 39.39], [0.66, 8.91, 39.06], [2.88, 8.74, 38.77], [3.58, 4.59, 38.17], [5.8, 4.21, 38.17], [0.47, 2.02, 37.88], [2.95, 2.15, 37.77], [0.02, 7.91, 36.78], [3.4, 8.02, 36.67], [2.87, 5.83, 36.37], [0.65, 5.46, 36.37], [5.81, 1.3, 35.79], [3.59, 1.14, 35.49], [2.89, 9.37, 35.16], [0.85, 9.53, 35.02], [3.78, 4.62, 34.69], [5.82, 4.78, 34.55], [0.66, 2.85, 34.23], [2.88, 2.69, 33.93], [3.58, 8.69, 33.34], [5.81, 8.28, 33.35], [0.53, 6.1, 33.05], [3.06, 6.22, 32.79], [5.87, 1.8, 31.95], [3.38, 1.97, 31.87], [2.88, 9.93, 31.54], [0.65, 9.56, 31.55], [5.82, 5.36, 31.0], [3.6, 5.18, 30.49], [2.9, 3.25, 30.31], [0.84, 3.43, 30.18], [3.77, 8.73, 29.87], [5.82, 8.83, 29.74], [0.77, 6.95, 29.49], [2.74, 7.23, 28.5], [3.57, 2.39, 28.57], [-0.03, 1.93, 28.76], [0.45, 9.98, 28.12], [2.92, 10.07, 27.7]], "largest_force_eV_per_A": 0.046}, "notes_on_the_results": {"warnings": ["BaZnO₂'s bare levels, and so the dipole, are those of its partly filled plane, and may be far from a real surface's. So may the line-up, where the crystals hardly bond."]}, "run_times": ["structure search with the learned potential PET-MAD and D3 (136 atoms): 502 s on 16 vCPUs (AMD EPYC).", "r²SCAN+rVV10 potentials and edges of a bulk crystal in our DFT code, 2 runs (12 to 16 atoms): 9 to 10 s each on 16 vCPUs (AMD EPYC, Intel Xeon).", "HSE06 band edges of a bulk crystal in our DFT code, 2 runs (12 to 16 atoms): 13 to 15 s each on 16 vCPUs (AMD EPYC).", "r²SCAN+rVV10 relaxation of a slab in our DFT code, 7 runs (64 to 136 atoms): 57 to 742 s each on 16 vCPUs (AMD EPYC).", "r²SCAN+rVV10 single point of a slab in our DFT code, 7 runs (64 to 136 atoms): 26 to 167 s each on 16 vCPUs (AMD EPYC, Intel Xeon)."]}